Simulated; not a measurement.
{"title": "Electromigration barriers: the divacancy in Al3Nb", "crystal": {"formula": "Al3Nb", "structure": "D022", "space group": "I4/mmm (139)", "r²SCAN conventional cell's edges in Å, and its angles": [3.834, 3.834, 8.579, 90.0, 90.0, 90.0]}, "method": "Plane-wave PAW DFT in our DFT code, in a periodic cell of 108 sites, at the perfect crystal's lattice at 0 K, with no spin–orbit coupling or zero-point energy. The learned potential PET-MAD proposed the starting structures, and gives none of the values. Structures and vibrations are r²SCAN's, without spin, with 0.25 eV of Gaussian smearing and k-points about 0.24 Å⁻¹ apart. Energies are single points on an interpolated mesh that is three times as fine, extrapolated from 0.15 eV of smearing to none, each with a search for lower electronic and magnetic states at 0.39 Å⁻¹. PBEsol and RPBE take those structures, scaled to their own volumes of the crystal. The smooth cutoff's middle is 360 eV in r²SCAN and 360 eV in the others. Each energy is corrected to zero pressure, by r²SCAN's stress and bulk modulus. The vibrations of the saddle of hop 4 were run separately, in 4 minutes on an H100, and aren't among its listed runs.", "lab_check": "This method missed its lab check. The main method differed from the measured values of 12 energies of vacancies' formation and migration by 12% on average; 5 elements' activation energies of self-diffusion by 3% on average; 5 elements' diffusion coefficients at high temperatures by a factor of 6.9 on average (all too low); 7 tracers' activation energies in compounds by 27% on average (5 too high); and 4 tracers' diffusion coefficients in compounds by a factor of 110 on average (all too low). Those are in Al, Co, Cu, Mo, MoSi2, Ni2Si, Ni3Al, NiAl, TiAl and W, and we found no firm value for Ru, Rh or Ir. Only the compounds' tracers were outside our limits. Compounds were taken as exactly stoichiometric, though a slight excess of one element can move their energies by more than these misses.", "our_tests": "In r²SCAN, in five or six crystals of high symmetry, cells of over twice the size moved 24 single defects' formation energies by 2% on average (0.13 eV at most), and 10 vacancies' barriers by 2% (0.08 eV). One of those cells' 9 searches for an interstitial missed its lowest form, by 0.2 eV. Denser k-points moved such energies by under 1% on average, and prefactors by up to threefold. A second search, on another potential, repeated 20 of 20 defects' barriers, and VASP's single points differed on 13 by under 1% on average (0.04 eV at most). A search can still miss a lower form or route. ", "about": "As this defect travels it carries 1 Al atom the other way and 1 Nb atom the other way. A migration barrier is the highest saddle of the lowest route found on which the defect advances without end, over the lowest form that has the same atoms, which needn't lie on that route. How much it carries depends on its number too, so the activation energy adds its formation energy, with atoms taken from or given to the bulk. That is an effective energy at 300 °C, with the chemical potentials that the bulk's single defects set at the exact composition. Rates are from classical harmonic transition-state theory, with the forms in equilibrium with each other, and are poor for barriers under about 0.15 eV. All methods use r²SCAN's vibrations of all the free atoms, in which any mode under 1.0 THz counts as that, but for a saddle's unstable one. Diffusion is that of a walk on the listed hops. A hop with no prefactor of its own takes that of r²SCAN's limiting one, and a form with no vibrations of its own takes the entropy of r²SCAN's lowest. The walk's count of parallel paths can be threefold off. The temperatures stand for a working chip, an accelerated test and the hottest step in making its wiring, at zero pressure. The current's force isn't calculated here. Lengths are in Å, volumes in Å³, charges in e and moments in μB. Bader charges are rough, and are left out where the program found their basins unstable.", "search": {"about": "The potential tried hops of near atoms of either element into an empty site, and of two in a chain where one alone fell back. The defect had to stay within about 5 Å across, with at most three further misplaced atoms or empty sites. It sought no saddle over 7 eV. r²SCAN screened the likely hops by single points, and refined the lowest routes by climbing-image elastic bands.", "on the potential": {"forms": 259, "elastic bands": 542}, "in r²SCAN": {"single points": 27, "relaxations": 7, "elastic bands": 6}}, "effective formation energy of its lowest form, eV": {"r²SCAN": 3.63, "PBEsol": 3.49, "RPBE": 3.14, "spread": "0.48 eV, or 14% of their mean size"}, "binding energy of form 1 against its parts far apart (Al vacancy and Nb vacancy), in eV, positive if bound": {"r²SCAN": 0.32, "PBEsol": 0.24, "RPBE": 0.23}, "supercell": [[0.0, -11.5036, 0.0], [-11.5036, 0.0, 0.0], [5.7518, -5.7518, -12.8679]], "perfect crystal, in r²SCAN": {"Al": {"mean Bader charge": 0.19, "mean Bader volume": 14.07}, "Nb": {"mean Bader charge": -0.58, "mean Bader volume": 20.8}}, "forms, with energies over each method's lowest": [{"form": 1, "energy, eV": {"r²SCAN": 0.0, "PBEsol": 0.0, "RPBE": 0.0}, "in r²SCAN": {"parts": [{"part": "Al vacancy", "site's multiplicity and symmetry": "2, 4/mmm", "neighbours": {"Nb": "1 at 2.75, 2 at 2.79", "Al": "4 at 2.80, 4 at 2.84"}, "neighbours in the perfect cell": {"Nb": "4 at 2.71", "Al": "8 at 2.88"}, "neighbours' mean Bader charges": {"Nb": -0.46, "Al": 0.06}}, {"part": "Nb vacancy", "neighbours": {"Al": "2 at 2.55, 1 at 2.57, 4 at 2.87, 4 at 2.90"}, "neighbours in the perfect cell": {"Al": "4 at 2.71, 8 at 2.88"}, "neighbours' mean Bader charges": {"Al": 0.04}}], "the parts' distances from each other": [2.71], "structure": {"elements, in order": "Al80Nb26", "positions": [[-1.9381, -11.5013, -6.3555], [-3.8002, -9.5977, -6.3996], [-0.0224, -11.5021, -4.2893], [1.9152, -11.5102, -6.4194], [0.0017, -9.586, -6.4358], [-7.5386, -11.4119, -4.2894], [-5.7407, -11.5379, -6.3998], [-7.6931, -9.5928, -6.4454], [-5.7494, -9.5888, -0.094], [-3.8002, -9.5979, -2.1791], [-5.7451, -7.6454, -2.1333], [-3.926, -7.7993, -4.2893], [-1.9146, -7.6546, -6.4197], [-3.8279, -5.7498, -6.4193], [-1.9179, -9.5841, -0.0364], [0.0021, -9.5862, -2.1429], [-1.9144, -7.6547, -2.1588], [0.0071, -7.6591, -4.2894], [1.9188, -7.6607, -6.4252], [0.0006, -5.7504, -6.4358], [-9.5923, -9.585, -0.0107], [-7.6929, -9.593, -2.1333], [-9.5847, -7.6608, -2.1535], [-7.569, -7.769, -4.2893], [-5.7452, -7.6452, -6.4454], [-7.6773, -5.7534, -6.4251], [-1.9269, -13.4112, -8.5369], [-0.0038, -13.4232, -10.7205], [-1.9154, -11.499, -10.7125], [-5.7532, -5.746, -0.011], [-3.8276, -5.75, -2.1593], [-5.7518, -3.8365, -2.1429], [-3.8359, -3.8119, -4.2896], [-1.9226, -3.8315, -6.4255], [-3.8368, -13.3999, -6.3555], [1.9168, -13.4175, -8.5736], [3.838, -13.4244, -10.7233], [1.9119, -11.4984, -10.7233], [-1.9205, -5.7516, -0.0051], [0.0007, -5.7506, -2.1429], [-1.9226, -3.8316, -2.1532], [0.0058, -3.8401, -4.2892], [1.916, -3.8351, -6.4358], [-0.0029, -13.4155, -6.4255], [-5.7544, -13.42, -8.543], [-3.8391, -13.4228, -10.7124], [-5.7541, -11.4988, -10.7134], [-9.5851, -5.7531, 0.008], [-7.6772, -5.7536, -2.1536], [-9.5875, -3.8353, -2.1429], [-7.679, -3.8416, -4.2893], [-5.7521, -3.8363, -6.4357], [-7.6836, -13.4235, -6.4198], [-1.9181, -9.584, -8.5427], [-0.0023, -9.5842, -10.7233], [-1.9138, -7.6727, -10.7233], [-5.754, -1.9168, -0.036], [-3.8365, -1.8965, -2.2232], [-5.7405, -11.5381, -2.1788], [1.911, -9.5847, -8.5678], [3.8367, -9.5827, -10.7262], [1.9125, -7.671, -10.7342], [-1.9268, -1.9079, -0.0416], [-0.0029, -1.9121, -2.1532], [-1.9379, -11.5016, -2.2232], [-5.7496, -9.5885, -8.4847], [-3.8394, -9.5842, -10.7134], [-5.7555, -7.6714, -10.7261], [-9.5866, -1.9142, -0.0052], [-7.6835, -1.9202, -2.1589], [-9.5882, -11.5104, -2.1593], [-1.9208, -5.7513, -8.5736], [-0.0022, -5.747, -10.7333], [-1.915, -15.3344, -10.7205], [1.9182, -5.7529, -8.5866], [3.8362, -5.7472, -10.7342], [1.9124, -15.336, -10.7333], [-5.7533, -5.7457, -8.5678], [-3.8398, -5.7466, -10.7232], [-5.7542, -15.336, -10.7233], [-3.8445, -11.4937, -8.5368], [-0.0014, -11.5025, -8.5833], [3.8354, -11.4964, -8.5685], [-3.8417, -7.6702, -8.5685], [-1.8622, -9.5358, -4.2892], [0.0024, -7.6622, -8.5897], [1.9292, -9.5877, -4.2894], [3.8395, -7.6741, -8.5709], [-7.6638, -7.6744, -0.008], [-5.7502, -5.7637, -4.2892], [-3.8357, -3.8331, -8.5832], [-3.8415, -7.6704, -0.01], [-1.9288, -5.7566, -4.2893], [-0.0009, -3.8337, -8.588], [0.0027, -7.6624, 0.011], [1.9328, -5.7672, -4.2893], [3.8276, -3.8371, -8.5897], [-7.6757, -3.8373, 0.0109], [-5.8023, -1.9722, -4.2893], [-3.8355, -3.8336, 0.0046], [-1.8872, -1.9472, -4.2895], [-0.0007, -3.8339, 0.0093], [1.9222, -1.9055, -4.2893], [-7.6679, 0.0068, -0.0101], [-3.8443, 0.0096, -0.0419], [-0.0012, 0.0008, 0.0046]]}}}, {"form": 2, "energy, eV": {"r²SCAN": 0.28, "PBEsol": 0.18, "RPBE": 0.24}, "in r²SCAN": {"parts": [{"part": "Al vacancy", "site's multiplicity and symmetry": "4, -4m2"}, "Nb vacancy"], "the parts' distances from each other": [2.88]}}, {"form": 3, "energy, eV": {"r²SCAN": 1.61, "PBEsol": 1.51, "RPBE": 1.49}, "in r²SCAN": {"parts": ["Nb vacancy", "Nb vacancy", {"part": "Nb on Al's site", "site's multiplicity and symmetry": "2, 4/mmm"}], "the parts' distances from each other, from an antisite's lattice site": [5.42, 2.71, 2.71]}}, {"form": 4, "energy, eV": {"r²SCAN": 1.85, "PBEsol": 1.74, "RPBE": 1.71}, "in r²SCAN": {"parts": ["Nb vacancy", "Nb vacancy", {"part": "Nb on Al's site", "site's multiplicity and symmetry": "2, 4/mmm"}], "the parts' distances from each other, from an antisite's lattice site": [3.83, 2.71, 2.71]}}, {"form": 5, "energy, eV": {"r²SCAN": 2.25, "PBEsol": 2.07, "RPBE": 2.0}, "in r²SCAN": {"parts": ["Nb vacancy", "Nb vacancy", {"part": "Nb on Al's site", "site's multiplicity and symmetry": "4, -4m2"}], "the parts' distances from each other, from an antisite's lattice site": [5.07, 2.88, 2.88]}}, {"form": 6, "energy, eV": {"r²SCAN": 2.52, "PBEsol": 2.27, "RPBE": 2.27}, "in r²SCAN": {"parts": [{"part": "Al vacancy", "site's multiplicity and symmetry": "4, -4m2"}, {"part": "Al vacancy", "site's multiplicity and symmetry": "4, -4m2"}, "Al on Nb's site"], "the parts' distances from each other, from an antisite's lattice site": [5.07, 2.88, 2.88]}}], "hops, with energies likewise": [{"hop": 1, "from form": 1, "to form": 1, "moves": ["Al goes 3.57 Å along about ⟨100⟩, from Al's site to Al's site"], "saddle, eV": {"r²SCAN": 1.47, "PBEsol": 1.35, "RPBE": 1.31}}, {"hop": 2, "from form": 1, "to form": 3, "moves": ["Nb goes 2.76 Å along about ⟨1-10⟩, from Nb's site to Al's site"], "saddle, eV": {"r²SCAN": 2.74, "PBEsol": 2.56, "RPBE": 2.48}, "r²SCAN Vineyard prefactor from form 1, THz": 79.0}, {"hop": 3, "from form": 2, "to form": 6, "moves": ["Al goes 2.87 Å along about ⟨02-1⟩, from Al's site to Nb's site"], "saddle, eV": {"r²SCAN": 2.94, "PBEsol": 2.61, "RPBE": 2.59}}, {"hop": 4, "from form": 1, "to form": 4, "moves": ["Nb goes 2.54 Å along about ⟨110⟩, from Nb's site to Al's site"], "saddle, eV": {"r²SCAN": 2.83, "PBEsol": 2.71, "RPBE": 2.6}, "r²SCAN Vineyard prefactor from form 1, THz": 49.0}, {"hop": 5, "from form": 2, "to form": 5, "moves": ["Nb goes 2.91 Å along about ⟨021⟩, from Nb's site to Al's site"], "saddle, eV": {"r²SCAN": 3.65, "PBEsol": 3.41, "RPBE": 3.32}, "r²SCAN Vineyard prefactor from form 1, THz": 160.0}], "directions": {"in the basal plane": {"the hops in one period of r²SCAN's route, each in some orientation and sense": [2, 2, 1, 1], "limiting hop": {"r²SCAN": 2, "PBEsol": 2, "RPBE": 2}, "migration barrier, eV": {"r²SCAN": 2.74, "PBEsol": 2.56, "RPBE": 2.48, "spread": "0.25 eV, or 10% of their mean size"}, "activation energy, with its formation, eV": {"r²SCAN": 6.36, "PBEsol": 6.05, "RPBE": 5.62, "spread": "0.74 eV, or 12% of their mean size"}, "r²SCAN migration volume": 2.2, "rates": {"r²SCAN unstable mode, i THz": 2.9, "r²SCAN Vineyard prefactor from form 1, in the fixed cell, THz": 79.0, "prefactor with thermal expansion, as used, THz": 150.0, "log10 of the passages over one such saddle each way, per second, over the number of defects in the lowest form": {"100 °C": {"r²SCAN": -22.8, "PBEsol": -20.4, "RPBE": -19.3, "spread": 3.5}, "300 °C": {"r²SCAN": -9.9, "PBEsol": -8.4, "RPBE": -7.7, "spread": 2.2}, "400 °C": {"r²SCAN": -6.3, "PBEsol": -5.0, "RPBE": -4.4, "spread": 1.9}}}, "log10 of the defect's own diffusion coefficient at 300 °C, in cm²/s": {"r²SCAN": -25.3, "PBEsol": -23.8, "RPBE": -23.1}, "limiting saddle, in r²SCAN": {"moving atoms": [{"element": "Nb", "off the straight line": 0.0, "neighbours": {"Al": "4 at 2.66, 2 at 2.92", "Nb": "2 at 3.03"}, "Bader charge": -0.37, "Bader volume": 23.6, "moment": 0.6}], "structure": {"elements, in order": "Al80Nb26", "positions": [[-1.8733, -11.4523, -6.5382], [-3.811, -9.615, -6.3796], [-0.1188, -11.6369, -4.2894], [1.9152, -11.5087, -6.4038], [0.0197, -9.5611, -6.4393], [-7.5629, -11.4166, -4.2893], [-5.7232, -11.5274, -6.3798], [-7.6794, -9.5969, -6.4319], [-5.7472, -9.5909, -0.116], [-3.811, -9.615, -2.199], [-5.7412, -7.6584, -2.1466], [-3.9216, -7.7752, -4.2893], [-1.9198, -7.6646, -6.4407], [-3.8294, -5.7497, -6.4038], [-1.9167, -9.5661, -0.0051], [0.0197, -9.5612, -2.1394], [-1.9198, -7.6646, -2.138], [0.0112, -7.6621, -4.2893], [1.925, -7.6627, -6.4194], [0.0063, -5.7545, -6.4198], [-9.5889, -9.5847, -0.0184], [-7.6794, -9.5968, -2.1467], [-9.5786, -7.6627, -2.1592], [-7.5873, -7.7508, -4.2894], [-5.7412, -7.6585, -6.4321], [-7.6754, -5.7595, -6.4195], [-1.9238, -13.4143, -8.6084], [0.0001, -13.4271, -10.7357], [-1.9163, -11.4982, -10.7343], [-5.7535, -5.7492, -0.0183], [-3.8293, -5.7496, -2.1749], [-5.777, -3.8543, -2.1393], [-3.7013, -3.7158, -4.2894], [-1.9262, -3.8449, -6.4342], [-3.8858, -13.4649, -6.5382], [1.9229, -13.4172, -8.5697], [3.8332, -13.4195, -10.7233], [1.9146, -11.5009, -10.7233], [-1.9209, -5.7575, -0.0091], [0.0062, -5.7544, -2.1589], [-1.9262, -3.8449, -2.1445], [-0.0611, -3.7734, -4.2893], [1.9199, -3.8408, -6.4199], [0.0104, -13.4119, -6.4343], [-5.7721, -13.4215, -8.5737], [-3.8399, -13.4219, -10.7344], [-5.7561, -11.498, -10.7187], [-9.5896, -5.7485, -0.0096], [-7.6754, -5.7595, -2.1592], [-9.5837, -3.8409, -2.1589], [-7.676, -3.8458, -4.2893], [-5.777, -3.8543, -6.4393], [-7.6736, -13.4184, -6.4407], [-1.9166, -9.5661, -8.5736], [-0.0031, -9.5832, -10.7233], [-1.9186, -7.6678, -10.7233], [-5.772, -1.9179, -0.005], [-3.8859, -1.9613, -2.0406], [-5.7233, -11.5274, -2.1989], [1.9147, -9.5846, -8.5603], [3.8408, -9.5864, -10.711], [1.9119, -7.6701, -10.7123], [-1.9239, -1.9106, 0.0296], [0.0106, -1.9083, -2.1442], [-1.8734, -11.4524, -2.0406], [-5.7472, -9.5909, -8.4627], [-3.8401, -9.582, -10.7187], [-5.7517, -7.6753, -10.7109], [-9.5806, -1.9137, -0.009], [-7.6736, -1.9149, -2.1379], [-9.5883, -11.5087, -2.1749], [-1.9209, -5.7575, -8.5696], [-0.0043, -5.7462, -10.7279], [-1.911, -15.3382, -10.7357], [1.914, -5.7485, -8.5692], [3.8355, -5.7464, -10.7123], [1.9116, -15.3338, -10.7279], [-5.7534, -5.7492, -8.5603], [-3.8372, -5.7491, -10.7233], [-5.7549, -15.335, -10.7233], [-3.8444, -11.4937, -8.5699], [-0.0002, -11.5043, -8.5852], [3.8355, -11.4951, -8.575], [-3.843, -7.67, -8.575], [-1.8678, -9.5654, -4.2894], [0.0079, -7.6586, -8.5949], [1.9009, -9.6052, -4.2894], [3.8403, -7.6748, -8.5644], [-7.6633, -7.6748, -0.0142], [-5.733, -5.7354, -4.2893], [-3.8338, -3.8343, -8.5852], [-3.843, -7.67, -0.0036], [-1.9167, -5.7748, -4.2893], [-0.0131, -3.8214, -8.5592], [0.0078, -7.6586, 0.0162], [1.9238, -5.7584, -4.2894], [3.824, -3.8424, -8.5949], [-7.6796, -3.8424, 0.0162], [-5.7728, -1.9668, -4.2893], [-3.8338, -3.8343, 0.0065], [-2.9323, -0.9026, -4.2895], [-0.0131, -3.8214, -0.0196], [1.9403, -1.9178, -4.2894], [-7.6681, 0.0085, -0.0036], [-3.8445, 0.0099, -0.0088], [-0.0002, -0.0007, 0.0065]]}}}, "along c": {"the hops in one period of r²SCAN's route, each in some orientation and sense": [5, 5, 3, 3], "limiting hop": {"r²SCAN": 5, "PBEsol": 5, "RPBE": 5}, "migration barrier, eV": {"r²SCAN": 3.65, "PBEsol": 3.41, "RPBE": 3.32, "spread": "0.33 eV, or 10% of their mean size"}, "form 1 isn't on this route, whose barrier from its own lowest form is, in eV": {"r²SCAN": 3.36, "PBEsol": 3.22, "RPBE": 3.07}, "activation energy, with its formation, eV": {"r²SCAN": 7.27, "PBEsol": 6.89, "RPBE": 6.46, "spread": "0.81 eV, or 12% of their mean size"}, "r²SCAN migration volume": 2.6, "rates": {"r²SCAN unstable mode, i THz": 2.3, "r²SCAN Vineyard prefactor from form 1, in the fixed cell, THz": 160.0, "prefactor with thermal expansion, as used, THz": 350.0, "log10 of the passages over one such saddle each way, per second, over the number of defects in the lowest form": {"100 °C": {"r²SCAN": -34.7, "PBEsol": -31.5, "RPBE": -30.3, "spread": 4.4}, "300 °C": {"r²SCAN": -17.5, "PBEsol": -15.4, "RPBE": -14.6, "spread": 2.9}, "400 °C": {"r²SCAN": -12.8, "PBEsol": -11.0, "RPBE": -10.3, "spread": 2.5}}}, "log10 of the defect's own diffusion coefficient at 300 °C, in cm²/s": {"r²SCAN": -32.3, "PBEsol": -30.2, "RPBE": -29.4}, "limiting saddle, in r²SCAN": {"moving atoms": [{"element": "Nb", "off the straight line": 0.08, "neighbours": {"Al": "4 at 2.58 to 2.60, 1 at 3.00, 1 at 3.07, 1 at 3.23", "Nb": "1 at 3.07"}}], "structure": {"elements, in order": "Al80Nb26", "positions": [[-3.9365, -11.585, -4.2415], [-3.9882, -9.574, -6.5341], [0.1135, -11.6115, -4.1385], [1.9353, -11.5379, -6.4143], [0.1878, -9.5201, -6.5794], [-7.6797, -11.5159, -4.2891], [-5.8304, -11.5319, -6.4014], [-7.6812, -9.5698, -6.4765], [-5.7581, -9.5721, 0.0109], [-3.8711, -9.5859, -2.1395], [-5.7453, -7.6534, -2.1582], [-3.7065, -7.7868, -4.3238], [-1.916, -7.7722, -6.4648], [-3.8146, -5.7768, -6.4168], [-1.9157, -9.5775, -0.0753], [0.0347, -9.587, -2.1418], [-1.9182, -7.6321, -2.1389], [-0.1371, -7.7955, -4.3231], [1.9497, -7.6105, -6.4504], [-0.0285, -5.7741, -6.4318], [-9.5828, -9.5757, 0.0194], [-7.6728, -9.5758, -2.1381], [-9.5932, -7.6534, -2.16], [-7.6709, -7.6662, -4.2968], [-5.7768, -7.6336, -6.4535], [-7.6632, -5.7105, -6.4433], [-2.011, -13.2395, -8.4991], [-0.0029, -13.4089, -10.6968], [-1.8885, -11.4778, -10.7071], [-5.745, -5.7517, 0.0177], [-3.8424, -5.7548, -2.1607], [-5.7561, -3.8596, -2.1391], [-3.8501, -3.8548, -4.3202], [-1.915, -3.8221, -6.4345], [-3.7569, -13.3117, -6.3598], [1.906, -13.4135, -8.5547], [3.8332, -13.4275, -10.7146], [1.9249, -11.4937, -10.7381], [-1.9191, -5.7476, -0.0097], [0.0106, -5.7541, -2.1594], [-1.9218, -3.8571, -2.1356], [0.0057, -3.8471, -4.3121], [1.8598, -3.8027, -6.436], [-0.1292, -13.2615, -6.3988], [-5.6423, -13.3073, -8.5611], [-3.8277, -13.4236, -10.7275], [-5.7731, -11.5042, -10.7414], [-9.5876, -5.7516, 0.0814], [-7.6722, -5.7684, -2.1416], [-9.5763, -3.8615, -2.1377], [-7.6682, -3.8761, -4.2905], [-5.714, -3.8072, -6.4484], [-7.6764, -13.4627, -6.4407], [-2.0272, -9.7413, -8.3632], [-0.0054, -9.567, -10.7062], [-1.9142, -7.6683, -10.7002], [-5.7556, -1.9155, 0.0177], [-3.8512, -1.9543, -2.1369], [-5.7771, -11.5169, -2.1348], [1.9417, -9.5563, -8.6473], [3.8376, -9.5696, -10.7345], [1.923, -7.6497, -10.7378], [-1.9154, -1.9198, -0.0057], [0.0175, -1.9695, -2.1291], [-1.9243, -11.5266, -2.1827], [-5.7022, -9.6452, -8.6299], [-3.8213, -9.5597, -10.7197], [-5.7617, -7.6532, -10.7259], [-9.5837, -1.9126, 0.0284], [-7.6718, -1.9404, -2.1329], [-9.5498, -11.5249, -2.1237], [-1.9141, -5.7401, -8.5601], [-0.0096, -5.7329, -10.7196], [-1.9091, -15.3125, -10.6945], [1.9106, -5.7198, -8.5811], [3.8376, -5.7247, -10.7342], [1.9126, -15.3207, -10.7223], [-5.7464, -5.7242, -8.584], [-3.8266, -5.7326, -10.7317], [-5.7539, -15.3203, -10.7147], [0.0365, -11.4678, -8.5688], [3.8405, -11.5044, -8.5918], [-5.7548, -9.5921, -4.3025], [-3.8564, -7.6507, -8.6114], [-1.8649, -10.6868, -5.5165], [0.0076, -7.6456, -8.614], [1.9101, -9.5918, -4.2958], [3.8459, -7.6483, -8.5987], [-7.6724, -7.6536, 0.0186], [-5.738, -5.7754, -4.2892], [-3.8188, -3.7933, -8.5707], [-3.8294, -7.6733, -0.0198], [-1.9165, -5.7571, -4.2791], [-0.027, -3.7944, -8.5719], [-0.0012, -7.6681, -0.0085], [1.8986, -5.7735, -4.2916], [3.8474, -3.8101, -8.5893], [-7.6726, -3.8436, 0.0243], [-5.788, -1.9468, -4.2884], [-3.8356, -3.8297, -0.0028], [-1.9299, -1.9735, -4.238], [0.0081, -3.8379, 0.0135], [1.9578, -1.9628, -4.2675], [-7.6672, 0.0102, -0.0033], [-3.8278, 0.0158, -0.0347], [-0.0083, 0.015, -0.0392]]}}}}, "for reference, copper's vacancy, calculated alike": {"migration barrier, eV": {"r²SCAN": 0.81, "PBEsol": 0.82, "RPBE": 0.69}, "activation energy, with its formation, eV": {"r²SCAN": 1.96, "PBEsol": 2.07, "RPBE": 1.68}}, "doubts": ["Some of these results are doubtful; see the notes after them."], "notes_on_the_results": {"doubts": ["The search found other magnetic states, lower by up to 0.04 eV in r²SCAN. Their energies are used, but their structures weren't relaxed again. r²SCAN tends to overstate metals' magnetism."]}, "run_times": ["r²SCAN relaxation of the crystal, and its stresses in each functional, in our DFT code (4 atoms): 45 s on 16 vCPUs (AMD EPYC).", "r²SCAN relaxation in our DFT code, 6 runs (106 to 108 atoms): 7 to 42 s each on 16 vCPUs (AMD EPYC).", "r²SCAN single point, with a search for lower electronic states, in our DFT code (108 atoms): 205 s on 16 vCPUs (AMD EPYC).", "PBEsol single point, with a search for lower electronic states, in our DFT code, 12 runs (106 to 108 atoms): 11 to 21 s each on one H200.", "RPBE single point, with a search for lower electronic states, in our DFT code, 12 runs (106 to 108 atoms): 11 to 26 s each on one H200.", "r²SCAN vibrations in our DFT code, 5 runs (106 to 108 atoms): 10 to 345 s each on one H200.", "search for forms and paths on a learned potential (106 atoms): 5,381 s on 16 vCPUs (AMD EPYC).", "r²SCAN single points on proposed structures in our DFT code, 5 runs (106 atoms): 65 to 135 s each on 16 vCPUs (AMD EPYC).", "r²SCAN climbing-image elastic band in our DFT code, 6 runs (106 atoms): 17 to 28 s each on one H200.", "r²SCAN relaxation in our DFT code, 2 runs (106 atoms): 7 to 16 s each on one H200.", "r²SCAN single point, with a search for lower electronic states, in our DFT code, 11 runs (106 atoms): 15 to 26 s each on one H200."]}